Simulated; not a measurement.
{"subject": "Diffusion of H as an interstitial along the (11-21) twin boundary of TaN (WC type)", "series": ["Interstitials diffusing along the (11-21) twin boundary of TaN (WC type), in which the moving element changes", "Diffusion of H as an interstitial along grain boundaries of TaN (WC type), in which the boundary changes"], "method": "Plane-wave PAW r²SCAN, at a cutoff of 510 eV, with no spin–orbit coupling, zero-point energy, tunnelling or entropy. The periodic cell has 176 sites and one defect, 8.2 Å from its images. Its size is fixed, as are the atoms at its second boundary, 14.7 Å away. The perfect crystal's cell has 128 sites, and meshes that are about as dense. A learned potential proposed the defect's forms and the hops between them, some of several atoms at once, within about 4.5 Å of the boundary. An optimiser of ours then relaxed on r²SCAN's forces the forms that might be lowest, and the forms and saddles of the lowest routes, aiming at 0.03 eV/Å, on 6 k-points and with a Gaussian smearing of 0.25 eV. Those runs had no spin. Hops in which atoms pass from site to site in a ring round the cell were left out. Each relaxed hop was traced from end to end, in steps that move no atom by more than about 0.7 Å, so a short one may have no points but its ends and its top. No frequencies were calculated. Each energy is a single point on 31 k-points, with a search for lower electronic states, extrapolated from a smearing of 0.15 eV. There the program solves a few k-points and interpolates to the rest, and the search's trials take a coarser mesh. The other methods are such single points on r²SCAN's deciding structures, on 31 k-points, scaled to their own volume of TaN: PBEsol (480 eV, lengths × 0.9954) and RPBE (480 eV, lengths × 1.0098). Lengths, charges and moments are r²SCAN's. A route is a chain of hops that carries H on without end, at least partly along the named direction, and its migration barrier is its highest point over that defect's lowest form. Each migration barrier counts from the lowest state in its own cell, so where the boundary binds the mover it can have a higher one than the crystal and still carry more.", "known_errors": "In random cases without a gap, a second search, twice as hard and on another potential, changed the easiest direction's value by 0.03 eV on average (2% of the mean value), and by over 0.1 eV in 4 of 32, and the other direction's by 0.02 eV on average (1% of the mean value), and by over 0.1 eV in 3 of 32. In tests, mostly of metals' grain boundaries, a new search in a cell of about twice the area changed the easiest direction's value by 0.15 eV on average (8% of the mean value), and by over 0.1 eV in 7 of 12, and the other direction's by 0.13 eV on average (6% of the mean value), and by over 0.1 eV in 3 of 11. One ordered boundary or interface at 0 K isn't a real one, which is more disordered and has many routes.", "lab_check": "Too few measurements could be compared to pass or fail our migration barriers in conducting compounds. The mean error of r²SCAN was 1.56 eV for 3 loosely measured activation energies of guests in films of TiN (205% of their size, with all of ours too high). Such measurements disagree widely, and a film may have open gaps between its grains.", "clean_boundary": {"method": "r²SCAN", "crystal": "WC type", "disorientation_deg": 78.97, "energy_J_m2": 2.446, "excess_volume_A": 0.28, "roomiest_hole_radius_A": 1.85, "roomiest_hole_radius_in_the_bulk_A": 1.84, "repeat_in_coincidence_cells": 1, "found_by": "A search of 649 trials on interatomic potentials, ranked by the learned PET-MAD, varied the grains' slide, the boundary's number of atoms and its repeat, at the crystal's composition. r²SCAN relaxed the lowest candidates, and this is the lowest of those that ended soundly, or the simplest that ties with it."}, "in_the_perfect_crystal": [{"defect": "H as an interstitial", "searched": {"PET-MAD": {"starts": 31, "forms": 3, "paths": 25}, "r²SCAN": {"forms": 1, "paths": 2, "further_tops_looked_at": 4}}, "forms": [{"form": "A", "H": {"neighbours_A": {"Ta": [1.76, 1.76, 1.76], "N": [2.25, 2.25, 2.25, 2.25, 2.25, 2.25]}, "next_atom_beyond_those_A": 3.35, "Voronoi_volume_A3": 7.1, "Bader_charge_e": -0.49}, "over_the_lowest_form_eV": {"r²SCAN": 0.0}}], "main_hops": [{"hop": 1, "between_forms": ["A", "A"], "atoms_that_move_A": [["H", 2.88]], "H_at_the_top": {"neighbours_A": {"N": [1.1]}, "next_atom_beyond_those_A": 2.05, "Voronoi_volume_A3": 6.6, "Bader_charge_e": 0.31}, "top_over_its_two_ends_eV": {"r²SCAN": [1.81, 1.81]}, "top_over_the_lowest_form_eV": {"r²SCAN": 1.81}}], "lowest_route_in_any_direction": {"hops_in_a_repeat": 1, "repeat_A": 2.88, "highest_hop": 1, "migration_barrier_eV": {"r²SCAN": 1.81, "PBEsol": 1.55, "RPBE": 1.65}}}], "at_the_boundary": [{"defect": "H as an interstitial", "searched": {"PET-MAD": {"starts": 101, "forms": 14, "paths": 114}, "r²SCAN": {"forms": 2, "paths": 4, "further_tops_looked_at": 3}}, "forms": [{"form": "A", "H": {"height_A": 0.8, "neighbours_A": {"Ta": [1.77, 1.78, 1.81]}, "next_atom_beyond_those_A": 2.17, "Voronoi_volume_A3": 7.7, "Bader_charge_e": -0.51}, "over_the_lowest_form_eV": {"r²SCAN": 0.0}}, {"form": "B", "H": {"height_A": 0.6, "neighbours_A": {"N": [1.03]}, "next_atom_beyond_those_A": 2.08, "Voronoi_volume_A3": 8.2, "Bader_charge_e": 0.3}, "over_the_lowest_form_eV": {"r²SCAN": 0.75}}], "main_hops": [{"hop": 1, "between_forms": ["A", "A"], "atoms_that_move_A": [["H", 2.08]], "H_at_the_top": {"height_A": 0.03, "neighbours_A": {"Ta": [1.71, 1.73], "N": [1.84, 1.89]}, "next_atom_beyond_those_A": 2.52, "Voronoi_volume_A3": 8.1, "Bader_charge_e": -0.45}, "top_over_its_two_ends_eV": {"r²SCAN": [0.63, 0.63]}, "top_over_the_lowest_form_eV": {"r²SCAN": 0.63}}, {"hop": 2, "between_forms": ["A", "B"], "atoms_that_move_A": [["H", 1.89]], "H_at_the_top": {"height_A": 0.92, "neighbours_A": {"N": [1.28]}, "next_atom_beyond_those_A": 1.91, "Voronoi_volume_A3": 7.8, "Bader_charge_e": -0.05}, "top_over_its_two_ends_eV": {"r²SCAN": [0.99, 0.24]}, "top_over_the_lowest_form_eV": {"r²SCAN": 0.99}}, {"hop": 3, "between_forms": ["A", "B"], "atoms_that_move_A": [["H", 2.38]], "H_at_the_top": {"height_A": 0.55, "neighbours_A": {"N": [1.21]}, "next_atom_beyond_those_A": 1.91, "Voronoi_volume_A3": 7.7, "Bader_charge_e": 0.02}, "top_over_its_two_ends_eV": {"r²SCAN": [1.03, 0.28]}, "top_over_the_lowest_form_eV": {"r²SCAN": 1.03}}], "lowest_route_along_[1-100]": {"hops_in_a_repeat": 3, "repeat_A": {"[1-100]": 2.54, "[11-2-6]": 3.24}, "highest_hop": 3, "migration_barrier_eV": {"r²SCAN": 1.03, "PBEsol": 0.77, "RPBE": 0.9}}, "lowest_route_along_[11-2-6]": {"hops_in_a_repeat": 3, "repeat_A": {"[1-100]": 2.54, "[11-2-6]": 3.24}, "highest_hop": 3, "migration_barrier_eV": {"r²SCAN": 1.03, "PBEsol": 0.77, "RPBE": 0.9}}}], "result": {"in the perfect crystal": {"migration_barrier_eV": {"r²SCAN": 1.81, "PBEsol": 1.55, "RPBE": 1.65}}, "along [1-100]": {"migration_barrier_eV": {"r²SCAN": 1.03, "PBEsol": 0.77, "RPBE": 0.9}}, "along [11-2-6]": {"migration_barrier_eV": {"r²SCAN": 1.03, "PBEsol": 0.77, "RPBE": 0.9}}, "segregation_energy_eV_negative_if_bound": {"r²SCAN": -0.16, "PBEsol": -0.14, "RPBE": -0.18}, "easiest_top_over_the_lowest_state_in_the_perfect_crystal_eV": {"r²SCAN": 0.87, "PBEsol": 0.63, "RPBE": 0.72}, "easiest_direction_less_the_perfect_crystal_eV": {"r²SCAN": -0.79, "PBEsol": -0.78, "RPBE": -0.75}, "agreement": "The methods agree on the sign. In r²SCAN, PBEsol and RPBE the migration barrier is lower along the boundary. They span 0.04 eV, or 5% of the largest.", "with_the_segregation_energy_counted": {"about": "That difference plus the segregation energy is the change in the activation energy of the flux that this defect carries, while it's dilute and in equilibrium with the perfect crystal. A strongly bound one soon fills its sites, and then gains less. Another defect may carry more.", "easiest_direction_less_the_perfect_crystal_eV": {"r²SCAN": -0.95, "PBEsol": -0.92, "RPBE": -0.93}, "agreement": "The methods agree on the sign. In r²SCAN, PBEsol and RPBE that flux has a lower activation energy along the boundary. They span 0.03 eV, or 3% of the largest."}, "log10_rates": {"about": "The common logarithm of (kT/h) exp(−E/kT), per second, with that migration barrier as E. The prefactor is assumed, and entropies and correlation are left out, so it may be off by a few powers of ten. It's for a defect that is already there.", "at_100_C": {"easiest direction": {"r²SCAN": -1.0, "PBEsol": 2.5, "RPBE": 0.7, "spread": 3.5}, "perfect crystal": {"r²SCAN": -11.6, "PBEsol": -8.0, "RPBE": -9.4, "spread": 3.6}}, "at_400_C": {"easiest direction": {"r²SCAN": 5.4, "PBEsol": 7.4, "RPBE": 6.4, "spread": 2.0}, "perfect crystal": {"r²SCAN": -0.4, "PBEsol": 1.5, "RPBE": 0.8, "spread": 1.9}}}}, "structures": {"of": "H as an interstitial, at the boundary, relaxed in r²SCAN", "cell_A": [[5.0862, 6.4738, 0.0], [-5.0862, 6.4738, 0.0], [0.0, 0.0, 29.3503]], "boundary_at_z_A": 14.68, "symbols": "N Ta N N Ta N Ta N N Ta N Ta N N Ta N Ta N N Ta Ta N Ta N Ta N Ta N Ta N Ta N Ta N Ta N Ta N Ta N Ta N Ta N Ta N Ta N Ta N Ta N Ta N Ta N Ta N Ta Ta N Ta N Ta N Ta N Ta N Ta N Ta N Ta N Ta N Ta N Ta N Ta N Ta N Ta N Ta N Ta N Ta N Ta N Ta N Ta Ta N Ta N Ta N Ta N Ta N Ta N Ta N Ta N Ta N Ta N Ta N Ta N Ta N Ta N Ta N Ta N Ta N Ta N Ta N Ta Ta N Ta N Ta N Ta N Ta N Ta N Ta N Ta N Ta N Ta N Ta N Ta N Ta N Ta N Ta N Ta N Ta N Ta N Ta N Ta H", "lowest_form_A": [[0.0, 4.42, 0.0], [1.46, 3.14, 0.83], [-0.19, 1.8, 1.52], [0.19, 1.8, 27.83], [-1.46, 3.14, 28.52], [-2.54, 7.65, 0.0], [-1.08, 6.38, 0.83], [-2.73, 5.04, 1.52], [-2.36, 5.04, 27.83], [-4.0, 6.38, 28.52], [2.54, 7.65, 0.0], [4.0, 6.38, 0.83], [2.36, 5.04, 1.52], [2.73, 5.04, 27.83], [1.08, 6.38, 28.52], [-0.0, 10.89, 0.0], [1.46, 9.62, 0.83], [-0.19, 8.28, 1.52], [0.19, 8.28, 27.83], [-1.46, 9.62, 28.52], [-1.03, 3.8, 2.08], [-0.18, 5.76, 2.74], [1.52, 4.48, 3.41], [-0.18, 3.19, 4.07], [-1.02, 5.14, 4.71], [-0.18, 0.62, 5.37], [-1.02, 2.57, 6.02], [-0.18, 4.52, 6.68], [1.52, 3.24, 7.33], [-0.18, 1.95, 7.98], [-1.02, 3.9, 8.64], [-0.18, 5.86, 9.29], [-1.02, 1.33, 9.94], [-0.18, 3.29, 10.6], [1.52, 1.99, 11.25], [-0.18, 0.72, 11.92], [-1.02, 2.68, 12.59], [-0.18, 4.68, 13.14], [1.46, 3.33, 13.84], [-0.0, 2.05, 14.67], [-1.47, 3.32, 15.52], [0.18, 4.67, 16.22], [1.03, 2.67, 16.76], [0.18, 0.71, 17.43], [-1.52, 1.99, 18.1], [0.18, 3.28, 18.76], [1.02, 1.33, 19.41], [0.18, 5.86, 20.06], [1.02, 3.9, 20.72], [0.18, 1.95, 21.37], [-1.52, 3.24, 22.02], [0.18, 4.52, 22.68], [1.02, 2.57, 23.33], [0.18, 0.61, 23.98], [1.02, 5.14, 24.64], [0.18, 3.19, 25.29], [-1.52, 4.48, 25.94], [0.18, 5.76, 26.61], [1.03, 3.8, 27.28], [-3.57, 7.04, 2.08], [-2.73, 8.99, 2.74], [-1.02, 7.72, 3.41], [-2.72, 6.42, 4.07], [-3.57, 8.38, 4.71], [-2.72, 3.85, 5.37], [-3.57, 5.81, 6.02], [-2.72, 7.76, 6.68], [-1.02, 6.47, 7.33], [-2.72, 5.19, 7.98], [-3.57, 7.14, 8.64], [-2.72, 9.09, 9.29], [-3.56, 4.57, 9.94], [-2.72, 6.52, 10.6], [-1.02, 5.24, 11.25], [-2.72, 3.96, 11.91], [-3.59, 5.9, 12.58], [-2.73, 7.9, 13.15], [-1.14, 6.58, 13.84], [-2.56, 5.29, 14.66], [-4.02, 6.56, 15.52], [-2.36, 7.9, 16.21], [-1.52, 5.9, 16.77], [-2.36, 3.95, 17.43], [-4.06, 5.23, 18.1], [-2.36, 6.52, 18.75], [-1.52, 4.57, 19.41], [-2.37, 9.09, 20.06], [-1.52, 7.14, 20.72], [-2.37, 5.18, 21.37], [-4.06, 6.47, 22.02], [-2.37, 7.76, 22.68], [-1.52, 5.81, 23.33], [-2.37, 3.85, 23.98], [-1.52, 8.38, 24.64], [-2.36, 6.42, 25.29], [-4.06, 7.72, 25.94], [-2.36, 8.99, 26.61], [-1.51, 7.04, 27.28], [1.51, 7.04, 2.08], [2.36, 8.99, 2.74], [4.06, 7.72, 3.41], [2.36, 6.42, 4.07], [1.52, 8.38, 4.71], [2.37, 3.85, 5.37], [1.52, 5.81, 6.02], [2.37, 7.76, 6.68], [4.06, 6.47, 7.33], [2.37, 5.19, 7.98], [1.52, 7.14, 8.63], [2.37, 9.1, 9.29], [1.52, 4.56, 9.93], [2.36, 6.52, 10.59], [4.07, 5.23, 11.25], [2.36, 3.95, 11.91], [1.54, 5.9, 12.52], [2.38, 7.91, 13.12], [4.0, 6.56, 13.84], [2.56, 5.29, 14.69], [1.09, 6.55, 15.59], [2.72, 7.9, 16.22], [3.58, 5.91, 16.78], [2.73, 3.95, 17.44], [1.02, 5.22, 18.11], [2.72, 6.52, 18.76], [3.57, 4.57, 19.41], [2.72, 9.09, 20.06], [3.57, 7.14, 20.72], [2.72, 5.18, 21.37], [1.02, 6.47, 22.02], [2.72, 7.76, 22.68], [3.57, 5.81, 23.33], [2.72, 3.85, 23.98], [3.57, 8.38, 24.64], [2.72, 6.42, 25.29], [1.02, 7.72, 25.94], [2.73, 8.99, 26.61], [3.57, 7.04, 27.28], [-1.03, 10.27, 2.08], [-0.18, 12.23, 2.74], [1.52, 10.95, 3.41], [-0.18, 9.66, 4.07], [-1.02, 11.62, 4.71], [-0.18, 7.09, 5.37], [-1.02, 9.04, 6.02], [-0.18, 11.0, 6.68], [1.52, 9.71, 7.33], [-0.18, 8.42, 7.98], [-1.02, 10.38, 8.63], [-0.17, 12.33, 9.29], [-1.02, 7.81, 9.94], [-0.18, 9.76, 10.59], [1.52, 8.47, 11.24], [-0.2, 7.2, 11.89], [-1.03, 9.15, 12.59], [-0.19, 11.14, 13.14], [1.47, 9.8, 13.83], [-0.0, 8.56, 14.69], [-1.47, 9.81, 15.52], [0.18, 11.15, 16.22], [1.03, 9.15, 16.77], [0.19, 7.19, 17.45], [-1.52, 8.46, 18.1], [0.18, 9.76, 18.76], [1.02, 7.81, 19.41], [0.18, 12.33, 20.06], [1.02, 10.38, 20.72], [0.18, 8.42, 21.37], [-1.52, 9.71, 22.02], [0.18, 11.0, 22.68], [1.02, 9.04, 23.33], [0.18, 7.09, 23.98], [1.02, 11.61, 24.64], [0.18, 9.66, 25.29], [-1.52, 10.95, 25.94], [0.18, 12.23, 26.61], [1.03, 10.27, 27.28], [0.66, 6.66, 13.88]], "top_of_the_easiest_route_A": [[0.0, 4.42, 0.0], [1.46, 3.14, 0.83], [-0.19, 1.8, 1.52], [0.19, 1.8, 27.83], [-1.46, 3.14, 28.52], [-2.54, 7.65, 0.0], [-1.08, 6.38, 0.83], [-2.73, 5.04, 1.52], [-2.36, 5.04, 27.83], [-4.0, 6.38, 28.52], [2.54, 7.65, 0.0], [4.0, 6.38, 0.83], [2.36, 5.04, 1.52], [2.73, 5.04, 27.83], [1.08, 6.38, 28.52], [0.0, 10.89, 0.0], [1.46, 9.62, 0.83], [-0.19, 8.28, 1.52], [0.19, 8.28, 27.83], [-1.46, 9.62, 28.52], [-1.03, 3.8, 2.08], [-0.19, 5.76, 2.75], [1.52, 4.48, 3.41], [-0.18, 3.18, 4.07], [-1.02, 5.14, 4.72], [-0.18, 0.61, 5.37], [-1.02, 2.56, 6.03], [-0.18, 4.52, 6.68], [1.52, 3.23, 7.33], [-0.18, 1.94, 7.99], [-1.02, 3.9, 8.64], [-0.18, 5.85, 9.3], [-1.02, 1.32, 9.95], [-0.18, 3.28, 10.6], [1.52, 1.98, 11.25], [-0.19, 0.7, 11.92], [-1.03, 2.66, 12.6], [-0.17, 4.65, 13.15], [1.47, 3.29, 13.82], [-0.01, 2.04, 14.67], [-1.5, 3.28, 15.52], [0.16, 4.62, 16.2], [1.03, 2.65, 16.75], [0.18, 0.72, 17.43], [-1.52, 2.0, 18.11], [0.18, 3.3, 18.74], [1.02, 1.34, 19.4], [0.18, 5.86, 20.05], [1.02, 3.91, 20.7], [0.18, 1.96, 21.36], [-1.52, 3.24, 22.02], [0.18, 4.53, 22.67], [1.02, 2.58, 23.32], [0.18, 0.62, 23.98], [1.02, 5.14, 24.63], [0.18, 3.19, 25.28], [-1.52, 4.48, 25.94], [0.18, 5.76, 26.6], [1.03, 3.8, 27.27], [-3.58, 7.04, 2.08], [-2.73, 8.99, 2.75], [-1.02, 7.72, 3.41], [-2.72, 6.42, 4.07], [-3.57, 8.37, 4.72], [-2.72, 3.85, 5.37], [-3.57, 5.8, 6.03], [-2.72, 7.75, 6.68], [-1.02, 6.47, 7.33], [-2.72, 5.18, 7.99], [-3.57, 7.13, 8.64], [-2.72, 9.09, 9.3], [-3.56, 4.56, 9.95], [-2.72, 6.51, 10.6], [-1.02, 5.22, 11.26], [-2.73, 3.94, 11.93], [-3.57, 5.9, 12.59], [-2.74, 7.9, 13.14], [-1.07, 6.57, 13.83], [-2.56, 5.29, 14.67], [-4.01, 6.56, 15.51], [-2.35, 7.9, 16.2], [-1.54, 5.92, 16.77], [-2.36, 3.96, 17.44], [-4.07, 5.24, 18.1], [-2.36, 6.53, 18.74], [-1.52, 4.58, 19.4], [-2.37, 9.1, 20.05], [-1.52, 7.15, 20.71], [-2.37, 5.19, 21.36], [-4.06, 6.48, 22.02], [-2.37, 7.76, 22.67], [-1.52, 5.81, 23.32], [-2.37, 3.86, 23.98], [-1.52, 8.38, 24.63], [-2.36, 6.43, 25.28], [-4.07, 7.72, 25.94], [-2.36, 9.0, 26.6], [-1.51, 7.04, 27.27], [1.51, 7.04, 2.08], [2.36, 8.99, 2.75], [4.06, 7.72, 3.41], [2.36, 6.42, 4.07], [1.52, 8.37, 4.72], [2.37, 3.85, 5.37], [1.52, 5.8, 6.03], [2.37, 7.75, 6.68], [4.06, 6.47, 7.33], [2.37, 5.18, 7.99], [1.52, 7.13, 8.64], [2.37, 9.09, 9.3], [1.52, 4.56, 9.95], [2.36, 6.51, 10.61], [4.06, 5.22, 11.26], [2.36, 3.94, 11.92], [1.52, 5.9, 12.6], [2.35, 7.89, 13.16], [4.02, 6.54, 13.83], [2.56, 5.3, 14.7], [1.14, 6.67, 15.49], [2.74, 7.94, 16.22], [3.58, 5.92, 16.76], [2.72, 3.96, 17.42], [1.02, 5.24, 18.08], [2.72, 6.53, 18.75], [3.56, 4.58, 19.4], [2.72, 9.1, 20.06], [3.56, 7.14, 20.71], [2.72, 5.19, 21.36], [1.02, 6.48, 22.02], [2.72, 7.76, 22.67], [3.57, 5.81, 23.32], [2.72, 3.86, 23.98], [3.57, 8.38, 24.63], [2.72, 6.43, 25.28], [1.02, 7.72, 25.94], [2.73, 9.0, 26.6], [3.57, 7.04, 27.27], [-1.03, 10.27, 2.08], [-0.19, 12.23, 2.75], [1.52, 10.95, 3.41], [-0.18, 9.66, 4.07], [-1.02, 11.61, 4.72], [-0.18, 7.08, 5.37], [-1.02, 9.04, 6.03], [-0.18, 10.99, 6.68], [1.52, 9.7, 7.33], [-0.18, 8.42, 7.99], [-1.02, 10.37, 8.64], [-0.18, 12.32, 9.3], [-1.02, 7.8, 9.95], [-0.18, 9.75, 10.6], [1.52, 8.46, 11.26], [-0.18, 7.18, 11.92], [-1.03, 9.14, 12.59], [-0.18, 11.14, 13.14], [1.46, 9.8, 13.84], [-0.01, 8.53, 14.67], [-1.47, 9.81, 15.51], [0.18, 11.15, 16.2], [1.03, 9.17, 16.77], [0.18, 7.2, 17.42], [-1.52, 8.48, 18.09], [0.17, 9.77, 18.75], [1.02, 7.82, 19.4], [0.17, 12.34, 20.06], [1.02, 10.38, 20.71], [0.17, 8.43, 21.36], [-1.52, 9.72, 22.02], [0.18, 11.0, 22.67], [1.02, 9.05, 23.32], [0.18, 7.09, 23.98], [1.02, 11.62, 24.63], [0.18, 9.66, 25.28], [-1.52, 10.96, 25.94], [0.18, 12.23, 26.6], [1.03, 10.28, 27.27], [-0.13, 5.27, 15.23]]}, "run_times": ["search for forms and paths on the learned potential PET-MAD, 2 runs (129 to 177 atoms): 25 to 1,832 s each on 16 vCPUs (AMD EPYC, Intel Xeon).", "r²SCAN relaxations of forms, paths and saddles in the DFT code, 8 runs (129 to 177 atoms): 12 to 151 s each on one H100.", "force constants on the learned potential PET-MAD, from which DFT's optimiser starts, 5 runs (129 to 177 atoms): 34 to 154 s each on 8 vCPUs (AMD EPYC, Intel Xeon).", "search for forms and paths on the learned potential PET-MAD, 11 runs (129 to 177 atoms): 2 to 801 s each on 8 vCPUs (AMD EPYC, Intel Xeon).", "r²SCAN single point, with a search for lower electronic states, in the DFT code, 7 runs (129 to 177 atoms): 43 to 66 s each on one H100.", "PBEsol stresses of the perfect crystal, for its lattice, in the DFT code (2 atoms): 7 s on 16 vCPUs (AMD EPYC).", "PBEsol single point, with a search for lower electronic states, in the DFT code, 5 runs (129 to 177 atoms): 27 to 29 s each on one H100.", "RPBE stresses of the perfect crystal, for its lattice, in the DFT code (2 atoms): 10 s on 16 vCPUs (AMD EPYC).", "RPBE single point, with a search for lower electronic states, in the DFT code, 5 runs (129 to 177 atoms): 25 to 34 s each on one H100.", "r²SCAN single point, with a search for lower electronic states, in the DFT code, 2 runs (128 to 176 atoms): 491 to 1,154 s each on 16 vCPUs (AMD EPYC, Intel Xeon).", "PBEsol single point, with a search for lower electronic states, in the DFT code, 2 runs (128 to 176 atoms): 308 to 2,085 s each on 16 vCPUs (AMD EPYC, AMD EPYC 9755).", "RPBE single point, with a search for lower electronic states, in the DFT code, 2 runs (128 to 176 atoms): 261 to 969 s each on 16 vCPUs (AMD EPYC, Intel Xeon 6975P-C).", "r²SCAN relaxations of forms, paths and saddles in the DFT code, 4 runs (129 atoms): 542 to 3,660 s each on 8 vCPUs (AMD EPYC 9755, Intel Xeon)."]}